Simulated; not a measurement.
{"formula": "Zn2NF", "space_group": "Pna2_1", "property": "dielectric response", "method": {"name": "r²SCAN perturbation theory, at 0 K", "program": "dft", "known_error": "In our tests against measurements, in r²SCAN, electronic permittivities of main-group and closed-shell compounds were typically 4% too high (65 crystals), and static ones under 20 were 4% off (85, mostly measured at room temperature)."}, "notes": ["The indices and the reflectance, at normal incidence, hold well below the gap and above the vibrations, and the polarisability is by Clausius and Mossotti's relation. A single permittivity is a mean over directions, and the single index and the reflectance follow from the mean electronic permittivity. The principal indices are listed lowest first, and the birefringence is their spread.", "Tensors have x along a and y in the plane of a and b, and a Born tensor is that of the atom at its site's listed position, with a row for each direction of the field. An element's sites are numbered in the structure's order.", "The listed frequencies are harmonic, at Γ and transverse, with each degenerate set given once. Stability away from Γ wasn't calculated.", "The static permittivity is for a cell that keeps its shape, so it leaves out any part from a piezoelectric strain.", "The remaining notes are on the crystal's structure and ground state.", "The gap in r²SCAN is typically 20 to 30% too narrow, by our tests."], "caution": "The crystal's structure or ground state is in some doubt; see the notes after the results.", "structure": {"cell": {"a": 5.866, "b": 7.356, "c": 6.004}, "sites": [["Zn", "4a", 0.0285, 0.0037, 0], ["Zn", "4a", 0.0877, 0.6522, 0.2461], ["N", "4a", 0.0846, 0.1242, 0.7369], ["F", "4a", 0.0782, 0.5373, 0.5702]], "relaxed_in": "r²SCAN", "starting_structure": "a guess, made by putting other elements into another crystal's structure, and relaxing or resizing it with learned potentials"}, "values": {"static_permittivity": 7.71, "electronic_permittivity": 3.38, "ionic_permittivity": 4.33, "refractive_index": 1.84, "principal_refractive_indices": [1.807, 1.85, 1.86], "birefringence": 0.053, "reflectance_below_the_gap": 0.087, "electronic_polarisability_Å3_per_formula_unit": 6.84, "static_permittivity_tensor": [[11.1, 0, 0], [0, 5.81, 0], [0, 0, 6.21]], "electronic_permittivity_tensor": [[3.42, 0, 0], [0, 3.27, 0], [0, 0, 3.46]], "born_charges_e": [{"site": "Zn1", "mean": 1.26, "tensor": [[1.13, 0.15, -0.18], [0.15, 0.83, -0.82], [-0.25, -0.84, 1.81]]}, {"site": "Zn2", "mean": 1.87, "tensor": [[2.19, -0.05, 0.13], [-0.24, 2.03, -0.06], [0.2, 0.1, 1.39]]}, {"site": "N", "mean": -1.69, "tensor": [[-1.72, -0.07, -0.21], [0.04, -1.57, -0.02], [-0.03, 0.01, -1.79]]}, {"site": "F", "mean": -1.43, "tensor": [[-1.61, -0.24, 0.42], [-0.15, -1.29, 0.68], [0.34, 0.65, -1.4]]}], "infrared_active_frequencies_cm-1": [58, 70, 84, 90, 97, 100, 110, 124, 141, 144, 150, 152, 154, 175, 176, 197, 199, 220, 222, 283, 345, 346, 361, 382, 583, 601, 606, 621, 667, 683, 708, 709, 772], "permittivity_that_each_adds": [0.01, 0.0, 0.0, 0.21, 0.0, 1.64, 0.21, 0.0, 0.12, 0.04, 0.02, 0.08, 0.44, 0.05, 0.0, 0.08, 0.15, 0.07, 0.0, 0.01, 0.31, 0.12, 0.22, 0.19, 0.01, 0.0, 0.05, 0.11, 0.04, 0.0, 0.02, 0.02, 0.11], "other_optical_frequencies_cm-1": [42, 61, 102, 120, 141, 174, 183, 244, 347, 588, 624, 765], "highest_polar_longitudinal_frequency_cm-1": 809}, "ground_state": {"method": "r²SCAN", "program": "dft", "energy_above_hull_meV_per_atom": 8, "magnetic_order": "none"}, "notes_on_the_results": {"notes": ["Of the 4.33 that the ions add to the mean permittivity, 1.64 comes from the vibration at 100 cm⁻¹ (kinetic energy 50% F and 48% Zn) and 0.44 from that at 154 cm⁻¹ (67% Zn and 33% F). The lowest vibration that adds 0.1 or more is at 90 cm⁻¹ (60% F and 36% Zn), and adds 0.21. The polar vibrations' mean frequency, weighted by what each adds and taken over inverse squares, is 130 cm⁻¹.", "The lowest optical vibration's kinetic energy is 75% Zn and 19% F, and the highest one's 80% N and 19% Zn.", "The remaining notes are on the crystal's structure and ground state.", "The crystal lies 8 meV per atom above another structure of this formula, one from our own calculations in space group Pbam."]}, "run_times": {"this_property": ["r²SCAN DFPT Γ-point phonons, permittivity and Born charges with their ground state (16 atoms, 72 k-points, further k-points of its own for the field's response): 60 s on 16 vCPUs (AMD EPYC)."]}}